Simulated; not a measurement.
{"material": "P6₃/mmc GaSe(0001) on Pmc2₁ AlGaN₂(110) [wurtzite (10-10)]", "family": "junctions of semiconductors and insulators", "design": {"substrate": "AlGaN2", "film": "GaSe P6_3/mmc", "fit": 1}, "method": "One abrupt interface between two stoichiometric slabs in vacuum, at 0 K, with the film strained to the substrate. Indices are on the axes of each space group's standard setting. Each crystal was relaxed beforehand in r²SCAN+rVV10 in VASP. The learned potential PET-MAD ranked its faces and endings, and with D3 chose the arrangement, and but for magnetic metals and some other magnets set the film's thinning and inner displacements and each slab's far face, which DFT holds as they are. r²SCAN+rVV10 in our DFT code (PAW, 480 eV, dipole correction) relaxed up to 6 Å on each side of the interface, and the same atoms of each slab alone, for up to three pairs of endings. The values are those of the pair with the highest work of separation less the cost of its two cuts, which is the potential's less what the bare slabs gain in DFT. Band edges are those of the unstrained bulk crystals in HSE06, plus any spin–orbit shift from r²SCAN in VASP, lined up by the atoms' potentials in each slab's middle, and followed to the interface along any field there.", "check_against_measurements": {"summary": "The valence offsets were compared with published measurements on 103 pairs, whatever face was measured, and the conduction offsets on 40, many of them derived from measured gaps. They were 0.91 and 0.93 eV off (root mean square). Half of the valence offsets were within 0.38 eV, but 19 missed by over 1 eV, and the worst by 3.9 eV. Sorted afterwards, those with a face that is said to be made neutral by a partly filled plane, or with a warning of a field, did no better than predicting no change, and those with a gap of over 6 eV were about 1.2 eV off. The work and the dipole are unchecked. About a fifth of the library was added after this comparison: most of its magnets, ordered alloys and semimetals, every crystal of over 24 atoms, and those with Pr, Nd or a noble gas.", "properties": {"valence offset": {"bar": "missed, with a mean error in a change of 0.92 eV, against a bar of 0.35 and 1.76 for predicting no change", "least_change_taken_as_resolved": "0.95 eV"}, "conduction offset": {"bar": "missed, with a mean error in a change of 0.70 eV, against a bar of 0.35 and 1.42 for predicting no change", "least_change_taken_as_resolved": "0.95 eV"}}}, "warnings": ["AlGaN₂ is a small ordered cell, which stands for a crystal whose mixed atoms are usually disordered. Its gap and band edges may differ from a random one's by a few tenths of an eV.", "Nothing tests how far the two crystals would react in time, or whether this interface could be grown. Other faces, endings or oxygen contents can give very different values."], "substrate": {"formula": "AlGaN2", "space_group": "Pmc2_1", "lattice_lengths_A": [3.141, 5.435, 5.088], "face": "(110)", "cells_in_the_ending": 1, "outer_planes_before_relaxing": "AlGaN₂, AlGaN₂ at 0.9 Å, AlGaN₂ at 2.7 Å", "on_the_relaxed_bare_face": "each element's outermost atom lies at a depth of 0.0 Å for N, 0.2 Å for Ga and 0.2 Å for Al", "hse06_gap_eV": 4.39, "r2scan_rvv10_gap_without_spin_orbit_coupling_eV": 3.55, "spin_orbit_coupling_included": true, "bare_ionisation_energy_eV": 6.78, "bare_electron_affinity_eV": 2.39}, "film": {"formula": "GaSe", "space_group": "P6_3/mmc", "lattice_lengths_A": [3.757, 3.757, 16.024], "face": "(0001)", "cells_in_the_ending": 1, "outer_planes_before_relaxing": "Se, Ga at 1.2 Å", "on_the_relaxed_bare_face": "each element's outermost atom lies at a depth of 0.0 Å for Se and 1.2 Å for Ga", "note": "The lattice lengths are the unstrained crystal's, and the bare levels the strained film's.", "hse06_gap_eV": 1.79, "r2scan_rvv10_gap_without_spin_orbit_coupling_eV": 1.41, "spin_orbit_coupling_included": true, "bare_ionisation_energy_eV": 5.41, "bare_electron_affinity_eV": 3.62}, "fit": "8 cells of GaSe(0001) on 3 of AlGaN₂(110), with [1-100] along [1-10], in 95.8 Å² and 264 atoms; the film is strained by +1.6% and −3.5% in the plane and +0.8% along its normal", "values": {"valence_offset_eV": 1.06, "conduction_offset_eV": -1.53, "work_of_separation_J_per_m2": 0.38, "shortest_distance_across_A": 3.27, "interface_dipole_eV": -0.31, "alignment": "straddling (type I), with the lower conduction edge in GaSe and the higher valence edge in GaSe"}, "standard_errors": {}, "definitions": {"valence_offset_eV": "The film's valence edge less the substrate's.", "conduction_offset_eV": "The film's conduction edge less the substrate's.", "work_of_separation_J_per_m2": "The energy to part the interface into two relaxed slabs, with the film still strained.", "shortest_distance_across_A": "The shortest distance between an atom of the substrate and one of the film.", "interface_dipole_eV": "How far joining raises the film's levels against the substrate's, from where a common vacuum level puts them."}, "search": ["the learned potential PET-MAD, with D3's dispersion, relaxed 32 placings, and has a work of separation of 0.39 J/m² for this one", "AlGaN₂ ends, before relaxing and in one cell of its face, in AlGaN₂, AlGaN₂ at 0.9 Å, AlGaN₂ at 2.7 Å", "GaSe ends, before relaxing and in one cell of its face, in Se, Ga at 1.2 Å", "AlGaN₂'s indices are on its ordered cell's axes, and its (110) is the (10-10) face of its parent wurtzite"], "other_endings": [], "bonding": "shortest distance across 3.27 Å (Se–N, the film's atom first); contacts within 1.17 times their covalent radii and 0.7 Å of both atoms' shortest: none", "structure": {"cell_A": [[0.0, 6.278, 0.0], [-15.263, 0.0, 0.0], [0.0, 0.0, 56.0]], "symbols": "N Ga Al N N Al Ga N N Ga Al N N Al Ga N N Ga Al N N Al Ga N N Ga Al N N Al Ga N N Ga Al N N Al Ga N N Ga Al N N Al Ga N N Ga Al N N Al Ga N N Ga Al N N Al Ga N N Ga Al N N Al Ga N N Ga Al N N Al Ga N N Ga Al N N Al Ga N N Ga Al N N Al Ga N N Ga Al N N Al Ga N N Ga Al N N Al Ga N N Ga Al N N Al Ga N N Ga Al N N Al Ga N N Ga Al N N Al Ga N N Ga Al N N Al Ga N N Ga Al N N Al Ga N N Ga Al N N Al Ga N N Ga Al N N Al Ga N Se Ga Ga Se Se Ga Ga Se Se Ga Ga Se Se Ga Ga Se Se Ga Ga Se Se Ga Ga Se Se Ga Ga Se Se Ga Ga Se Se Ga Ga Se Se Ga Ga Se Se Ga Ga Se Se Ga Ga Se Se Ga Ga Se Se Ga Ga Se Se Ga Ga Se Se Ga Ga Se Se Ga Ga Se Se Ga Ga Se Se Ga Ga Se Se Ga Ga Se Se Ga Ga Se Se Ga Ga Se Se Ga Ga Se Se Ga Ga Se", "substrate_atoms": 168, "positions_from_the_learned_potential_A": [[-9.58, 3.94, 7.55], [-7.78, 3.92, 7.77], [-7.77, 0.77, 7.77], [-9.51, 0.73, 7.55], [-6.96, 5.51, 8.36], [-5.07, 5.49, 8.33], [-5.06, 2.32, 8.32], [-7.01, 2.31, 8.43], [-9.6, 5.51, 10.2], [-7.65, 5.49, 10.27], [-7.64, 2.34, 10.27], [-9.52, 2.31, 10.25], [-6.97, 0.8, 11.11], [-5.07, 0.78, 11.12], [-5.07, 3.9, 11.12], [-7.04, 3.88, 11.14], [-9.6, 0.81, 12.92], [-7.63, 0.78, 12.94], [-7.63, 3.91, 12.94], [-9.52, 3.88, 12.96], [-6.98, 2.38, 13.83], [-5.09, 2.35, 13.85], [-5.09, 5.47, 13.85], [-7.05, 5.45, 13.87], [-9.6, 2.38, 15.64], [-7.63, 2.35, 15.66], [-7.63, 5.48, 15.66], [-9.52, 5.45, 15.68], [-6.98, 3.95, 16.55], [-5.09, 3.92, 16.56], [-5.09, 0.77, 16.57], [-7.05, 0.74, 16.59], [-9.6, 3.95, 18.36], [-7.63, 3.93, 18.38], [-7.63, 0.78, 18.38], [-9.52, 0.74, 18.4], [-6.98, 5.52, 19.27], [-5.09, 5.49, 19.28], [-5.09, 2.34, 19.29], [-7.05, 2.32, 19.31], [-9.58, 5.52, 21.09], [-7.62, 5.5, 21.1], [-7.62, 2.34, 21.11], [-9.52, 2.32, 21.12], [-6.98, 0.82, 21.98], [-5.1, 0.79, 21.97], [-5.11, 3.91, 21.96], [-7.05, 3.89, 22.01], [-9.56, 0.81, 23.81], [-7.6, 0.81, 23.89], [-7.61, 3.91, 23.88], [-9.5, 3.89, 23.86], [-6.97, 2.4, 24.67], [-5.21, 2.37, 24.47], [-5.23, 5.48, 24.46], [-7.03, 5.46, 24.67], [-4.49, 3.94, 7.55], [-2.7, 3.92, 7.77], [-2.68, 0.77, 7.77], [-4.42, 0.73, 7.55], [-1.87, 5.51, 8.36], [-15.24, 5.49, 8.33], [-15.23, 2.32, 8.32], [-1.93, 2.31, 8.43], [-4.51, 5.51, 10.2], [-2.56, 5.49, 10.27], [-2.55, 2.34, 10.27], [-4.43, 2.31, 10.25], [-1.88, 0.8, 11.11], [-15.25, 0.78, 11.12], [-15.25, 3.9, 11.12], [-1.95, 3.88, 11.14], [-4.51, 0.81, 12.92], [-2.55, 0.78, 12.94], [-2.54, 3.91, 12.94], [-4.43, 3.88, 12.96], [-1.89, 2.38, 13.83], [-0.0, 2.35, 13.85], [-0.0, 5.47, 13.85], [-1.96, 5.45, 13.87], [-4.51, 2.38, 15.64], [-2.55, 2.35, 15.66], [-2.54, 5.48, 15.66], [-4.43, 5.45, 15.68], [-1.89, 3.95, 16.55], [-0.0, 3.92, 16.56], [-0.0, 0.77, 16.57], [-1.96, 0.74, 16.59], [-4.51, 3.95, 18.36], [-2.55, 3.93, 18.38], [-2.54, 0.78, 18.38], [-4.43, 0.74, 18.4], [-1.89, 5.52, 19.27], [-0.0, 5.49, 19.28], [-0.0, 2.34, 19.29], [-1.96, 2.32, 19.31], [-4.5, 5.52, 21.09], [-2.53, 5.5, 21.11], [-2.53, 2.34, 21.11], [-4.43, 2.32, 21.12], [-1.89, 0.82, 21.98], [-0.01, 0.79, 21.96], [-0.02, 3.91, 21.97], [-1.96, 3.89, 22.02], [-4.48, 0.81, 23.81], [-2.52, 0.81, 23.89], [-2.52, 3.91, 23.88], [-4.41, 3.89, 23.86], [-1.87, 2.39, 24.67], [-0.12, 2.34, 24.49], [-0.14, 5.48, 24.45], [-1.95, 5.47, 24.66], [-14.67, 3.94, 7.55], [-12.87, 3.92, 7.77], [-12.85, 0.77, 7.77], [-14.6, 0.73, 7.55], [-12.04, 5.51, 8.36], [-10.15, 5.49, 8.33], [-10.15, 2.32, 8.32], [-12.1, 2.31, 8.43], [-14.69, 5.51, 10.2], [-12.74, 5.49, 10.27], [-12.73, 2.34, 10.27], [-14.61, 2.31, 10.25], [-12.06, 0.8, 11.11], [-10.16, 0.78, 11.12], [-10.16, 3.9, 11.12], [-12.13, 3.88, 11.14], [-14.68, 0.81, 12.92], [-12.72, 0.78, 12.94], [-12.72, 3.91, 12.94], [-14.61, 3.88, 12.96], [-12.06, 2.38, 13.83], [-10.18, 2.35, 13.85], [-10.18, 5.47, 13.85], [-12.14, 5.45, 13.87], [-14.68, 2.38, 15.64], [-12.72, 2.35, 15.66], [-12.72, 5.48, 15.66], [-14.61, 5.45, 15.68], [-12.06, 3.95, 16.55], [-10.18, 3.92, 16.56], [-10.18, 0.77, 16.57], [-12.14, 0.74, 16.59], [-14.68, 3.95, 18.36], [-12.72, 3.93, 18.38], [-12.72, 0.78, 18.38], [-14.61, 0.74, 18.4], [-12.06, 5.52, 19.27], [-10.18, 5.49, 19.28], [-10.18, 2.34, 19.29], [-12.14, 2.32, 19.31], [-14.67, 5.51, 21.09], [-12.7, 5.5, 21.11], [-12.71, 2.34, 21.11], [-14.6, 2.32, 21.12], [-12.06, 0.82, 21.98], [-10.18, 0.79, 21.96], [-10.2, 3.91, 21.96], [-12.14, 3.89, 22.02], [-14.64, 0.81, 23.79], [-12.69, 0.8, 23.89], [-12.7, 3.91, 23.88], [-14.59, 3.88, 23.89], [-12.05, 2.39, 24.66], [-10.3, 2.35, 24.48], [-10.32, 5.48, 24.46], [-12.12, 5.46, 24.66], [-14.75, 0.86, 48.45], [-1.4, 6.12, 47.27], [-1.39, 6.12, 44.84], [-14.75, 0.86, 43.66], [-1.39, 6.14, 40.37], [-14.75, 0.87, 39.2], [-14.75, 0.87, 36.77], [-1.4, 6.14, 35.59], [-14.75, 0.86, 32.3], [-1.39, 6.13, 31.11], [-1.41, 6.13, 28.66], [-14.76, 0.88, 27.48], [-3.31, 0.86, 48.45], [-5.21, 6.12, 47.27], [-5.21, 6.12, 44.84], [-3.3, 0.86, 43.66], [-5.21, 6.14, 40.37], [-3.3, 0.87, 39.2], [-3.3, 0.87, 36.77], [-5.21, 6.14, 35.59], [-3.3, 0.86, 32.3], [-5.21, 6.12, 31.13], [-5.22, 6.14, 28.7], [-3.33, 0.86, 27.5], [-1.4, 4.0, 48.45], [-3.31, 2.98, 47.27], [-3.3, 2.98, 44.84], [-1.4, 3.99, 43.66], [-3.3, 3.0, 40.37], [-1.4, 4.01, 39.2], [-1.4, 4.01, 36.77], [-3.3, 3.0, 35.59], [-1.39, 4.0, 32.3], [-3.3, 2.98, 31.12], [-3.29, 2.97, 28.69], [-1.38, 3.99, 27.56], [-7.12, 0.86, 48.45], [-9.03, 6.12, 47.27], [-9.03, 6.12, 44.84], [-7.12, 0.86, 43.66], [-9.03, 6.14, 40.37], [-7.12, 0.87, 39.2], [-7.12, 0.87, 36.77], [-9.03, 6.14, 35.59], [-7.12, 0.86, 32.3], [-9.02, 6.12, 31.13], [-9.01, 6.12, 28.71], [-7.13, 0.85, 27.53], [-5.21, 4.0, 48.45], [-7.12, 2.98, 47.27], [-7.12, 2.98, 44.84], [-5.21, 3.99, 43.66], [-7.12, 3.0, 40.37], [-5.21, 4.01, 39.2], [-5.21, 4.01, 36.77], [-7.12, 3.0, 35.59], [-5.21, 4.0, 32.3], [-7.12, 2.99, 31.11], [-7.13, 2.97, 28.66], [-5.19, 4.0, 27.52], [-10.94, 0.86, 48.45], [-12.85, 6.12, 47.27], [-12.84, 6.12, 44.84], [-10.94, 0.86, 43.66], [-12.84, 6.14, 40.37], [-10.93, 0.87, 39.2], [-10.93, 0.87, 36.77], [-12.84, 6.14, 35.59], [-10.93, 0.86, 32.3], [-12.84, 6.13, 31.11], [-12.85, 6.12, 28.65], [-10.9, 0.87, 27.54], [-9.03, 4.0, 48.45], [-10.94, 2.98, 47.27], [-10.93, 2.98, 44.84], [-9.03, 3.99, 43.66], [-10.93, 3.0, 40.37], [-9.03, 4.01, 39.2], [-9.03, 4.01, 36.77], [-10.94, 3.0, 35.59], [-9.02, 4.0, 32.3], [-10.93, 2.99, 31.13], [-10.95, 3.0, 28.69], [-9.04, 4.0, 27.49], [-12.84, 4.0, 48.45], [-14.75, 2.98, 47.27], [-14.75, 2.98, 44.84], [-12.84, 3.99, 43.66], [-14.75, 3.0, 40.37], [-12.84, 4.01, 39.2], [-12.84, 4.01, 36.77], [-14.75, 3.0, 35.59], [-12.84, 4.0, 32.3], [-14.75, 2.98, 31.14], [-14.74, 3.0, 28.72], [-12.86, 3.99, 27.52]], "relaxed_positions_A": [[-9.58, 3.94, 7.55], [-7.78, 3.92, 7.77], [-7.77, 0.77, 7.77], [-9.51, 0.73, 7.55], [-6.96, 5.51, 8.36], [-5.07, 5.49, 8.33], [-5.06, 2.32, 8.32], [-7.01, 2.31, 8.43], [-9.6, 5.51, 10.2], [-7.65, 5.49, 10.27], [-7.64, 2.34, 10.27], [-9.52, 2.31, 10.25], [-6.97, 0.8, 11.11], [-5.07, 0.78, 11.12], [-5.07, 3.9, 11.12], [-7.04, 3.88, 11.14], [-9.6, 0.81, 12.92], [-7.63, 0.78, 12.94], [-7.63, 3.91, 12.94], [-9.52, 3.88, 12.96], [-6.98, 2.38, 13.83], [-5.09, 2.35, 13.85], [-5.09, 5.47, 13.85], [-7.05, 5.45, 13.87], [-9.6, 2.38, 15.64], [-7.63, 2.35, 15.66], [-7.63, 5.48, 15.66], [-9.52, 5.45, 15.68], [-6.98, 3.95, 16.55], [-5.09, 3.92, 16.56], [-5.09, 0.77, 16.57], [-7.05, 0.74, 16.59], [-9.6, 3.95, 18.36], [-7.63, 3.93, 18.38], [-7.63, 0.78, 18.38], [-9.52, 0.74, 18.4], [-6.98, 5.52, 19.27], [-5.09, 5.49, 19.28], [-5.09, 2.34, 19.29], [-7.05, 2.32, 19.31], [-9.59, 5.52, 21.08], [-7.62, 5.5, 21.11], [-7.62, 2.34, 21.11], [-9.52, 2.32, 21.12], [-6.98, 0.82, 21.98], [-5.1, 0.78, 21.97], [-5.11, 3.92, 21.97], [-7.05, 3.89, 22.02], [-9.56, 0.81, 23.81], [-7.6, 0.8, 23.9], [-7.61, 3.91, 23.88], [-9.5, 3.89, 23.85], [-6.96, 2.4, 24.67], [-5.2, 2.37, 24.49], [-5.22, 5.48, 24.49], [-7.03, 5.46, 24.67], [-4.49, 3.94, 7.55], [-2.7, 3.92, 7.77], [-2.68, 0.77, 7.77], [-4.42, 0.73, 7.55], [-1.87, 5.51, 8.36], [-15.24, 5.49, 8.33], [-15.23, 2.32, 8.32], [-1.93, 2.31, 8.43], [-4.51, 5.51, 10.2], [-2.56, 5.49, 10.27], [-2.55, 2.34, 10.27], [-4.43, 2.31, 10.25], [-1.88, 0.8, 11.11], [-15.25, 0.78, 11.12], [-15.25, 3.9, 11.12], [-1.95, 3.88, 11.14], [-4.51, 0.81, 12.92], [-2.55, 0.78, 12.94], [-2.54, 3.91, 12.94], [-4.43, 3.88, 12.96], [-1.89, 2.38, 13.83], [-0.0, 2.35, 13.85], [-0.0, 5.47, 13.85], [-1.96, 5.45, 13.87], [-4.51, 2.38, 15.64], [-2.55, 2.35, 15.66], [-2.54, 5.48, 15.66], [-4.43, 5.45, 15.68], [-1.89, 3.95, 16.55], [-0.0, 3.92, 16.56], [-0.0, 0.77, 16.57], [-1.96, 0.74, 16.59], [-4.51, 3.95, 18.36], [-2.55, 3.93, 18.38], [-2.54, 0.78, 18.38], [-4.43, 0.74, 18.4], [-1.89, 5.52, 19.27], [-0.0, 5.49, 19.28], [-0.0, 2.34, 19.29], [-1.96, 2.32, 19.31], [-4.5, 5.52, 21.08], [-2.53, 5.5, 21.11], [-2.53, 2.34, 21.11], [-4.43, 2.32, 21.12], [-1.89, 0.82, 21.98], [-0.01, 0.78, 21.97], [-0.02, 3.91, 21.98], [-1.96, 3.89, 22.02], [-4.48, 0.81, 23.81], [-2.52, 0.8, 23.9], [-2.51, 3.91, 23.89], [-4.41, 3.89, 23.85], [-1.87, 2.39, 24.68], [-0.11, 2.34, 24.5], [-0.14, 5.49, 24.48], [-1.95, 5.47, 24.67], [-14.67, 3.94, 7.55], [-12.87, 3.92, 7.77], [-12.85, 0.77, 7.77], [-14.6, 0.73, 7.55], [-12.04, 5.51, 8.36], [-10.15, 5.49, 8.33], [-10.15, 2.32, 8.32], [-12.1, 2.31, 8.43], [-14.69, 5.51, 10.2], [-12.74, 5.49, 10.27], [-12.73, 2.34, 10.27], [-14.61, 2.31, 10.25], [-12.06, 0.8, 11.11], [-10.16, 0.78, 11.12], [-10.16, 3.9, 11.12], [-12.13, 3.88, 11.14], [-14.68, 0.81, 12.92], [-12.72, 0.78, 12.94], [-12.72, 3.91, 12.94], [-14.61, 3.88, 12.96], [-12.06, 2.38, 13.83], [-10.18, 2.35, 13.85], [-10.18, 5.47, 13.85], [-12.14, 5.45, 13.87], [-14.68, 2.38, 15.64], [-12.72, 2.35, 15.66], [-12.72, 5.48, 15.66], [-14.61, 5.45, 15.68], [-12.06, 3.95, 16.55], [-10.18, 3.92, 16.56], [-10.18, 0.77, 16.57], [-12.14, 0.74, 16.59], [-14.68, 3.95, 18.36], [-12.72, 3.93, 18.38], [-12.72, 0.78, 18.38], [-14.61, 0.74, 18.4], [-12.06, 5.52, 19.27], [-10.18, 5.49, 19.28], [-10.18, 2.34, 19.29], [-12.14, 2.32, 19.31], [-14.67, 5.52, 21.08], [-12.71, 5.5, 21.11], [-12.71, 2.34, 21.11], [-14.61, 2.32, 21.12], [-12.06, 0.82, 21.98], [-10.18, 0.79, 21.97], [-10.2, 3.91, 21.97], [-12.15, 3.89, 22.02], [-14.65, 0.81, 23.79], [-12.69, 0.8, 23.9], [-12.7, 3.91, 23.89], [-14.59, 3.89, 23.88], [-12.05, 2.39, 24.67], [-10.29, 2.36, 24.49], [-10.31, 5.48, 24.49], [-12.11, 5.46, 24.67], [-14.75, 0.86, 48.46], [-1.4, 6.12, 47.28], [-1.4, 6.12, 44.84], [-14.75, 0.86, 43.67], [-1.4, 6.14, 40.38], [-14.75, 0.87, 39.2], [-14.75, 0.87, 36.77], [-1.4, 6.14, 35.59], [-14.75, 0.86, 32.31], [-1.4, 6.14, 31.12], [-1.41, 6.13, 28.68], [-14.76, 0.88, 27.5], [-3.31, 0.86, 48.46], [-5.22, 6.12, 47.28], [-5.21, 6.12, 44.84], [-3.31, 0.86, 43.67], [-5.21, 6.14, 40.38], [-3.31, 0.87, 39.2], [-3.31, 0.87, 36.77], [-5.21, 6.14, 35.59], [-3.3, 0.86, 32.31], [-5.21, 6.12, 31.14], [-5.21, 6.14, 28.72], [-3.33, 0.86, 27.5], [-1.4, 4.0, 48.46], [-3.31, 2.99, 47.28], [-3.3, 2.98, 44.84], [-1.4, 4.0, 43.67], [-3.3, 3.0, 40.38], [-1.4, 4.01, 39.2], [-1.4, 4.01, 36.77], [-3.31, 3.0, 35.59], [-1.39, 4.0, 32.31], [-3.3, 2.99, 31.13], [-3.29, 2.97, 28.7], [-1.37, 4.0, 27.56], [-7.12, 0.86, 48.46], [-9.03, 6.12, 47.28], [-9.03, 6.12, 44.84], [-7.12, 0.86, 43.67], [-9.03, 6.14, 40.38], [-7.12, 0.87, 39.2], [-7.12, 0.87, 36.77], [-9.03, 6.14, 35.59], [-7.12, 0.86, 32.31], [-9.03, 6.12, 31.15], [-9.01, 6.12, 28.73], [-7.12, 0.85, 27.54], [-5.22, 4.0, 48.46], [-7.12, 2.99, 47.28], [-7.12, 2.98, 44.84], [-5.21, 4.0, 43.67], [-7.12, 3.0, 40.38], [-5.21, 4.01, 39.2], [-5.21, 4.01, 36.77], [-7.12, 3.0, 35.59], [-5.21, 4.0, 32.31], [-7.12, 3.0, 31.12], [-7.13, 2.97, 28.68], [-5.19, 4.0, 27.52], [-10.94, 0.86, 48.46], [-12.85, 6.12, 47.28], [-12.84, 6.12, 44.84], [-10.94, 0.86, 43.67], [-12.84, 6.14, 40.38], [-10.94, 0.87, 39.2], [-10.94, 0.87, 36.77], [-12.85, 6.14, 35.59], [-10.93, 0.86, 32.31], [-12.84, 6.14, 31.12], [-12.84, 6.12, 28.67], [-10.9, 0.86, 27.54], [-9.03, 4.0, 48.46], [-10.94, 2.99, 47.28], [-10.94, 2.98, 44.84], [-9.03, 4.0, 43.67], [-10.94, 3.0, 40.38], [-9.03, 4.01, 39.2], [-9.03, 4.01, 36.77], [-10.94, 3.0, 35.59], [-9.03, 4.0, 32.31], [-10.93, 2.99, 31.13], [-10.95, 3.0, 28.71], [-9.05, 4.0, 27.51], [-12.85, 4.0, 48.46], [-14.76, 2.99, 47.28], [-14.75, 2.98, 44.84], [-12.85, 4.0, 43.67], [-14.75, 3.0, 40.38], [-12.84, 4.01, 39.2], [-12.84, 4.01, 36.77], [-14.75, 3.0, 35.59], [-12.84, 4.0, 32.31], [-14.75, 2.98, 31.15], [-14.74, 3.01, 28.74], [-12.86, 3.99, 27.52]], "largest_force_eV_per_A": 0.05}, "run_times": ["structure search with the learned potential PET-MAD and D3 (264 atoms): 371 s on 16 vCPUs (AMD EPYC).", "r²SCAN+rVV10 potentials and edges of a bulk crystal in our DFT code, 2 runs (8 atoms): 5 to 7 s each on 16 vCPUs (AMD EPYC, Intel Xeon).", "HSE06 band edges of a bulk crystal in our DFT code, 2 runs (8 atoms): 7 s each on 16 vCPUs (AMD EPYC).", "r²SCAN+rVV10 relaxation of a slab in our DFT code, 3 runs (96 to 264 atoms): 185 to 1,806 s each on 16 vCPUs (Intel Xeon).", "r²SCAN+rVV10 single point of a slab in our DFT code, 3 runs (96 to 264 atoms): 99 to 895 s each on 16 vCPUs (Intel Xeon)."]}